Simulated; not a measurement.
{"series": "Adsorption of H2 on monoclinic HfO₂(-111)", "what_changes": "how the surface is ended", "about": "These values are gathered from the members' own records, and the series may have further members that aren't given here. A pair of members is compared in the methods that have both. The methods disagree on it if two put it in opposite orders, each by more than any stated margin, and it's otherwise too close to tell if one is within that margin. Signs are counted likewise. A percentage is null where the mean size is within the margin. Agreement between methods doesn't show that they're right.", "quantities": [{"quantity": "adsorption energy, in eV", "methods_and_checks": ["Plane-wave PAW DFT, with one adsorbate in a periodic slab's cell. A learned potential proposed the poses, r²SCAN+rVV10 relaxed the best, and the other functionals took its lowest structure, which they relaxed again on metals and left as it was elsewhere, so another form may be lower in them. Each value is for the lowest structure found in which the adsorbate stays whole, counted from the clean slab and the free adsorbate, and is negative for binding. A member that reacted in every start, or in effect in its lowest structure, is missing. Reactions weren't searched for and no barrier was calculated, so a member with no remark on a lower product may be only metastable too. Members can also differ in their cell, as each one's coverage shows, and unlike surfaces in their slab's thickness and in how fully they're ended."], "members": [{"member": "bare monoclinic HfO₂(-111)", "note": "0.8 per nm²; H partly bonded to the surface's Hf at 2.48 Å", "r²SCAN+rVV10": -0.21, "rev-vdW-DF2": -0.15, "RPBE-D3": -0.12, "HSE06-D3": -0.21, "ωB97M-V": -0.21}, {"member": "chlorinated monoclinic HfO₂(-111), with 2.3 terminal Cl and 6.9 bridging Cl per nm²", "note": "0.8 per nm²; no bond to the surface; its class is unchecked against measurements", "r²SCAN+rVV10": -0.06, "rev-vdW-DF2": -0.07, "RPBE-D3": -0.08, "HSE06-D3": -0.09, "ωB97M-V": -0.08}, {"member": "fluorinated monoclinic HfO₂(-111), with 18.3 F per nm²", "note": "0.8 per nm²; no bond to the surface; counted from a metastable form of the clean slab; its class is unchecked against measurements", "r²SCAN+rVV10": -0.1, "rev-vdW-DF2": -0.07, "RPBE-D3": -0.08, "HSE06-D3": -0.11, "ωB97M-V": -0.12}, {"member": "hydroxylated monoclinic HfO₂(-111), with 2.3 terminal OH and 2.3 bridging OH per nm²", "note": "0.8 per nm²; H partly bonded to the surface's Hf at 2.53 Å; its class is unchecked against measurements", "r²SCAN+rVV10": -0.2, "rev-vdW-DF2": -0.14, "RPBE-D3": -0.13, "HSE06-D3": -0.2, "ωB97M-V": -0.21}, {"member": "hydroxylated monoclinic HfO₂(-111), with 2.3 terminal OH, 2.3 bridging OH and 2.3 H₂O per nm²", "note": "0.8 per nm²; H partly bonded to the surface's Hf at 2.59 Å; its class is unchecked against measurements", "r²SCAN+rVV10": -0.15, "rev-vdW-DF2": -0.1, "RPBE-D3": -0.1, "HSE06-D3": -0.15, "ωB97M-V": -0.15}], "agreement": {"margin": 0.05, "all methods": {"on_each_member's_sign": {"agree": 5, "disagree": 0}, "on_each_pair's_order": {"agree": 0, "disagree": 0, "too_close_to_tell": 10}}, "rev-vdW-DF2 against r²SCAN+rVV10": {"on_each_member's_sign": {"agree": 5, "disagree": 0}, "on_each_pair's_order": {"agree": 4, "disagree": 0, "too_close_to_tell": 6}, "mean_difference": 0.038, "mean_absolute_difference_as_percent_of_the_mean_size": 29.2, "mean_absolute_difference_in_changes_between_members_as_percent_of_their_mean_size": 42.5}, "RPBE-D3 against r²SCAN+rVV10": {"on_each_member's_sign": {"agree": 5, "disagree": 0}, "on_each_pair's_order": {"agree": 0, "disagree": 0, "too_close_to_tell": 10}, "mean_difference": 0.042, "mean_absolute_difference_as_percent_of_the_mean_size": 34.7, "mean_absolute_difference_in_changes_between_members_as_percent_of_their_mean_size": 67.5}, "HSE06-D3 against r²SCAN+rVV10": {"on_each_member's_sign": {"agree": 5, "disagree": 0}, "on_each_pair's_order": {"agree": 6, "disagree": 0, "too_close_to_tell": 4}, "mean_difference": -0.008, "mean_absolute_difference_as_percent_of_the_mean_size": 5.6, "mean_absolute_difference_in_changes_between_members_as_percent_of_their_mean_size": 17.5}, "ωB97M-V against r²SCAN+rVV10": {"on_each_member's_sign": {"agree": 5, "disagree": 0}, "on_each_pair's_order": {"agree": 6, "disagree": 0, "too_close_to_tell": 4}, "mean_difference": -0.01, "mean_absolute_difference_as_percent_of_the_mean_size": 6.9, "mean_absolute_difference_in_changes_between_members_as_percent_of_their_mean_size": 15.0}}}]}